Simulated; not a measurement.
{"series": "Local modes of N_Ge in germanium, by charge", "what_changes": "the charge", "about": "These values are gathered from the members' own records, and the series may have further members that aren't given here. A pair of members is compared in the methods that have both. The methods disagree on it if two put it in opposite orders, each by more than any stated margin, and it's otherwise too close to tell if one is within that margin. Signs are counted likewise. A percentage is null where the mean size is within the margin. Agreement between methods doesn't show that they're right.", "quantities": [{"quantity": "the harmonic wavenumber of the highest local vibrational mode of the defect's light atoms and their neighbours, in cm⁻¹", "methods_and_checks": ["Plane-wave PAW DFT in VASP, by finite displacements, in cells of 64 to 224 sites. Each method relaxes the defect itself, on one fixed lattice. A mode counts as local only outside the host's phonon bands, so a defect with none may still vibrate faster than one whose mode lies in a gap between them. Another method's value is for the mode that is highest in r²SCAN, though it may not be that method's own highest. It's r²SCAN's value times their ratio, which may be from a smaller cell or fewer k-points. A small v is a vacancy. For modes of heavier atoms, r²SCAN passed a check against 45 measured lines in semiconductors, with none in an oxide. It found no mode for one. Its harmonic values of the rest were 2.0% off on average and 9% at worst, and its changes between defects in one host were 8% off, with the right sign in 269 of the 270 that were over 3%. HSE06 was about 2% off, and PBEsol and RPBE 3 to 4% too low."], "members": [{"member": "-1", "note": "In r²SCAN it lies 89% above the host's phonon bands. The light atom with the largest share is N (92%), which is nearest to Ge at 1.95 Å and Ge at 1.95 Å. It's sensitive to the cell's size.", "r²SCAN": 560.0}, {"member": "0", "note": "In r²SCAN it lies 21% above the host's phonon bands. The light atom with the largest share is N (86%), which is nearest to Ge at 2.14 Å and Ge at 2.14 Å. It's sensitive to the cell's size.", "r²SCAN": 359.0, "PBEsol": 362.0, "RPBE": 367.0}, {"member": "+1", "note": "In r²SCAN it lies 30% above the host's phonon bands. The light atom with the largest share is N (89%), which is nearest to Ge at 2.14 Å and Ge at 2.14 Å.", "r²SCAN": 387.0, "HSE06": 407.0, "PBEsol": 371.0, "RPBE": 383.0}], "agreement": {"margin": 10.0, "all methods": {"on_each_member's_sign": {"agree": 2, "disagree": 0}, "on_each_pair's_order": {"agree": 0, "disagree": 0, "too_close_to_tell": 1}}, "PBEsol against r²SCAN": {"on_each_member's_sign": {"agree": 2, "disagree": 0}, "on_each_pair's_order": {"agree": 0, "disagree": 0, "too_close_to_tell": 1}, "mean_difference": -6.5, "mean_absolute_difference_as_percent_of_the_mean_size": 2.5, "mean_absolute_difference_in_changes_between_members_as_percent_of_their_mean_size": 67.9}, "RPBE against r²SCAN": {"on_each_member's_sign": {"agree": 2, "disagree": 0}, "on_each_pair's_order": {"agree": 1, "disagree": 0}, "mean_difference": 2.0, "mean_absolute_difference_as_percent_of_the_mean_size": 1.6, "mean_absolute_difference_in_changes_between_members_as_percent_of_their_mean_size": 42.9}}}]}